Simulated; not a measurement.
{"material": "Pm-3m HfRu(111) on Pnma Sb₂Se₃(100)", "family": "metals on semiconductors and insulators", "design": {"substrate": "Sb2Se3", "film": "HfRu", "fit": 1}, "method": "One abrupt interface between two stoichiometric slabs in vacuum, at 0 K, with the film strained to the substrate. Indices are on the axes of each space group's standard setting. Each crystal was relaxed beforehand in r²SCAN+rVV10 in VASP. The learned potential PET-MAD ranked its faces and endings, and with D3 chose the arrangement, and but for magnetic metals and some other magnets set the film's thinning and inner displacements and each slab's far face, which DFT holds as they are. r²SCAN+rVV10 in our DFT code (PAW, 480 eV, dipole correction) relaxed up to 6 Å on each side of the interface, and the same atoms of each slab alone, for up to three pairs of endings. The values are those of the pair with the highest work of separation less the cost of its two cuts, which is the potential's less what the bare slabs gain in DFT. Band edges are those of the unstrained bulk crystals in HSE06, plus any spin–orbit shift from r²SCAN in VASP, lined up by the atoms' potentials in each slab's middle, and followed to the interface along any field there.", "check_against_measurements": {"summary": "The barriers were compared with published measurements on 249 pairs, whatever face was measured and with a pair's two barriers related by its measured gap, and were 0.45 eV off for electrons and 0.53 for holes (root mean square), with the largest misses on wide gaps. Their differences between two substrates under one metal beat predicting none, though for electrons only narrowly without the gaps of over 5 eV, but those between two metals on one substrate didn't: they were 0.44 eV off against 0.38, though 70% of those measured at 0.2 eV or more had the right sign. The works were compared with those of 62 pairs, mostly from liquid drops on ceramics or glass and then raised by 28% (the median by which the solid metals' calculated surface energies exceed their liquids' measured surface tensions), and were 0.76 J/m² too high on average, most of all on nitrides, SiC and diamond, and their differences were worse than predicting none (1.04 against 0.54 J/m²). The dipole is unchecked. Where two metals' barriers were calculated to differ by 0.65 eV or more, the measured difference was typically a third of that, so a ranking of metals is the calculation's, and may not hold in real contacts. The 25 electron barriers that were calculated at 0.6 eV or less, with 1.5 eV or more for holes, were 0.5 eV too low on average. About a fifth of the library was added after this comparison: most of its magnets, ordered alloys and semimetals, every crystal of over 24 atoms, and those with Pr, Nd or a noble gas. Eleven electron barriers with those metals, seven of them Cr's, were then 0.77 eV off, or 0.43 without Cr on BN, which was 2.2 eV too low. Three more were stopped unfinished.", "properties": {"electron barrier": {"bar": "missed, with an error in a change of substrate of 0.63 eV, against a bar of 0.40 and 1.31 for predicting no change", "least_change_taken_as_resolved": "0.65 eV"}, "hole barrier": {"bar": "missed, with an error in a change of substrate of 0.80 eV, against a bar of 0.40 and 1.71 for predicting no change", "least_change_taken_as_resolved": "0.8 eV"}}, "failed": {"a barrier's change between two metals on one substrate": "an error of 0.44 eV, against a bar of 0.40 and 0.38 for predicting no change", "work of separation": "an error in a change of 1.04 J/m², against a bar of 0.45 and 0.54 for predicting no change"}}, "known_limit": "Against measurements of liquid metals on crystals with a gap, this method's works of separation did worse than predicting no change. They are those of ideal, clean faces, and can be many times the measured ones, above all on diamond, SiC and nitrides.", "warnings": ["Nothing tests how far the two crystals would react in time, or whether this interface could be grown. Other faces, endings or oxygen contents can give very different values."], "caution": "Some of these results are doubtful; see the notes after them.", "substrate": {"formula": "Sb2Se3", "space_group": "Pnma", "lattice_lengths_A": [11.993, 3.991, 11.636], "face": "(100)", "cells_in_the_ending": 1, "outer_planes_before_relaxing": "Se, SbSe at 0.9 Å, SbSe at 2.0 Å, SbSe at 3.0 Å", "on_the_relaxed_bare_face": "each element's outermost atom lies at a depth of 0.0 Å for Se and 0.9 Å for Sb", "hse06_gap_eV": 1.34, "r2scan_rvv10_gap_without_spin_orbit_coupling_eV": 1.12, "spin_orbit_coupling_included": true, "bare_ionisation_energy_eV": 5.47, "bare_electron_affinity_eV": 4.13}, "film": {"formula": "HfRu", "space_group": "Pm-3m", "lattice_lengths_A": [3.219, 3.219, 3.219], "face": "(111)", "cells_in_the_ending": 1, "outer_planes_before_relaxing": "Ru, Hf at 0.9 Å, Ru at 1.9 Å, Hf at 2.8 Å", "on_the_relaxed_bare_face": "each element's outermost atom lies at a depth of 0.0 Å for Ru and 0.7 Å for Hf", "note": "The lattice lengths are the unstrained crystal's, and the bare levels the strained film's.", "bare_work_function_eV": 4.22}, "fit": "5 cells of HfRu(111) on 2 of Sb₂Se₃(100), with [1-21] along [010], in 92.9 Å² and 150 atoms; the film is strained by +2.2% and +1.2% in the plane and −1.2% along its normal", "values": {"electron_barrier_eV": 1.08, "hole_barrier_eV": 0.26, "work_of_separation_J_per_m2": 2.67, "shortest_distance_across_A": 2.48, "interface_dipole_eV": -0.99}, "standard_errors": {}, "definitions": {"electron_barrier_eV": "The substrate's conduction edge less the Fermi level.", "hole_barrier_eV": "The Fermi level less the substrate's valence edge.", "work_of_separation_J_per_m2": "The energy to part the interface into two relaxed slabs, with the film still strained.", "shortest_distance_across_A": "The shortest distance between an atom of the substrate and one of the film.", "interface_dipole_eV": "How far joining raises the film's levels against the substrate's, from where a common vacuum level puts them."}, "search": ["the learned potential PET-MAD, with D3's dispersion, relaxed 32 placings of 2 pairs of endings, and has a work of separation of 2.63 J/m² for this one", "Sb₂Se₃ ends, before relaxing and in one cell of its face, in Se, SbSe at 0.9 Å, SbSe at 2.0 Å, SbSe at 3.0 Å", "HfRu ends, before relaxing and in one cell of its face, in Ru, Hf at 0.9 Å, Ru at 1.9 Å, Hf at 2.8 Å"], "other_endings": ["in the same DFT with HfRu ending in Hf, Ru at 0.9 Å, Hf at 1.9 Å, Ru at 2.8 Å, which ranks 0.42 J/m² behind: electron barrier 0.61 eV, hole barrier 0.73 eV, dipole −1.41 eV and work of separation 2.23 J/m², with a bare work function of 3.33 eV for HfRu and Ru–Se nearest across (its joined cell's furthest atom, of Se, moved 3.03 Å; less sure, for a rearranged joined cell and the start of a reaction or of mixing)"], "bonding": "shortest distance across 2.48 Å (Ru–Se, the film's atom first); contacts within 1.17 times their covalent radii and 0.7 Å of both atoms' shortest: Ru–Se 11.8 per nm² at 2.48–2.82 Å, Hf–Se 7.5 per nm² at 2.60–3.19 Å, Ru–Sb 7.5 per nm² at 2.61–2.88 Å, Hf–Sb 4.3 per nm² at 3.04–3.23 Å", "structure": {"cell_A": [[-7.983, 0.0, 0.0], [-3.991, -11.636, 0.0], [0.0, 0.0, 50.4]], "symbols": "Se Sb Se Se Sb Sb Se Se Sb Se Se Sb Se Se Sb Sb Se Se Sb Se Se Sb Se Se Sb Sb Se Se Sb Se Se Sb Se Se Sb Sb Se Se Sb Se Se Sb Se Se Sb Sb Se Se Sb Se Se Sb Se Se Sb Sb Se Se Sb Se Se Sb Se Se Sb Sb Se Se Sb Se Se Sb Se Se Sb Sb Se Se Sb Se Hf Ru Hf Ru Hf Ru Hf Ru Hf Ru Hf Ru Hf Ru Hf Ru Hf Ru Hf Ru Hf Ru Hf Ru Hf Ru Hf Ru Hf Ru Hf Ru Hf Ru Hf Ru Hf Ru Hf Ru Hf Ru Hf Ru Hf Ru Hf Ru Hf Ru Hf Ru Hf Ru Hf Ru Hf Ru Hf Ru Hf Ru Hf Ru Hf Ru Hf Ru Hf Ru", "substrate_atoms": 80, "positions_from_the_learned_potential_A": [[-6.99, -9.42, 7.12], [-5.0, -11.11, 7.99], [-5.0, -6.36, 7.93], [-6.99, -1.55, 9.11], [-6.99, -7.59, 9.18], [-4.99, -3.76, 10.09], [-4.99, -10.14, 10.37], [-6.99, -5.22, 11.2], [-6.99, -0.42, 11.44], [-4.99, -2.25, 12.27], [-6.99, -8.07, 13.22], [-4.99, -6.26, 14.0], [-4.99, -11.0, 14.21], [-6.99, -4.33, 15.1], [-6.99, -9.64, 15.38], [-4.99, -2.0, 16.1], [-4.99, -7.3, 16.38], [-6.99, -0.63, 17.27], [-6.99, -5.38, 17.48], [-4.99, -3.57, 18.26], [-6.99, -9.39, 19.22], [-4.99, -11.2, 20.0], [-4.99, -6.45, 20.21], [-6.99, -1.49, 21.1], [-6.99, -7.81, 21.38], [-4.99, -3.82, 22.1], [-4.99, -10.15, 22.38], [-6.99, -5.18, 23.27], [-6.99, -0.44, 23.48], [-4.99, -2.25, 24.26], [-7.05, -8.01, 25.12], [-5.01, -6.01, 26.05], [-4.98, -11.17, 26.28], [-7.13, -4.34, 27.31], [-6.99, -9.57, 27.12], [-2.47, -1.21, 29.53], [-4.98, -7.34, 28.32], [-9.77, -11.16, 30.7], [-6.9, -5.92, 29.37], [-5.14, -3.8, 30.15], [-10.98, -9.42, 7.12], [-8.99, -11.11, 7.99], [-8.99, -6.36, 7.93], [-2.99, -1.55, 9.11], [-3.0, -7.59, 9.18], [-8.99, -3.76, 10.09], [-8.98, -10.14, 10.37], [-3.0, -5.22, 11.2], [-3.0, -0.42, 11.44], [-1.0, -2.25, 12.27], [-2.99, -8.07, 13.22], [-8.98, -6.26, 14.0], [-8.98, -11.0, 14.21], [-2.99, -4.33, 15.1], [-10.98, -9.64, 15.38], [-1.0, -2.0, 16.1], [-8.98, -7.3, 16.38], [-2.99, -0.63, 17.27], [-2.99, -5.38, 17.48], [-8.98, -3.57, 18.26], [-10.98, -9.39, 19.22], [-8.98, -11.2, 20.0], [-8.98, -6.45, 20.21], [-2.99, -1.49, 21.1], [-2.99, -7.81, 21.38], [-8.98, -3.82, 22.1], [-8.98, -10.15, 22.38], [-2.99, -5.18, 23.27], [-2.99, -0.44, 23.48], [-1.0, -2.25, 24.26], [-3.09, -7.91, 25.19], [-9.26, -5.79, 26.05], [-9.05, -11.18, 26.38], [-3.13, -4.33, 27.12], [-11.01, -9.64, 27.18], [-7.53, -1.23, 29.33], [-8.93, -7.4, 28.15], [-6.07, -9.39, 30.83], [-10.12, -7.13, 30.68], [-1.44, -3.69, 30.09], [-0.71, -0.1, 43.28], [-7.35, -2.43, 42.39], [-6.02, -0.1, 41.65], [-0.7, -0.1, 40.68], [-7.35, -2.43, 39.76], [-6.01, -0.1, 38.83], [-0.69, -0.1, 37.89], [-7.34, -2.42, 36.98], [-6.01, -0.1, 36.03], [-0.68, -0.1, 35.11], [-7.33, -2.42, 34.15], [-6.02, -0.13, 33.2], [-0.68, -0.2, 32.09], [-7.32, -2.62, 31.56], [-4.7, -2.42, 43.28], [-3.36, -4.75, 42.39], [-2.03, -2.43, 41.65], [-4.69, -2.43, 40.68], [-3.36, -4.75, 39.76], [-2.02, -2.42, 38.83], [-4.68, -2.42, 37.89], [-3.35, -4.75, 36.98], [-2.01, -2.42, 36.01], [-4.68, -2.4, 35.12], [-3.35, -4.74, 34.17], [-2.0, -2.41, 33.31], [-4.62, -2.37, 32.26], [-3.29, -4.82, 31.59], [-4.7, -7.08, 43.28], [-3.36, -9.41, 42.39], [-10.01, -7.08, 41.65], [-4.69, -7.08, 40.68], [-3.36, -9.41, 39.76], [-10.01, -7.08, 38.83], [-4.68, -7.08, 37.89], [-3.35, -9.41, 36.98], [-10.01, -7.08, 36.07], [-4.67, -7.1, 35.14], [-3.38, -9.43, 34.19], [-10.0, -7.08, 33.4], [-4.73, -7.03, 32.27], [-3.42, -9.35, 31.65], [-8.69, -4.75, 43.28], [-7.35, -7.08, 42.39], [-6.02, -4.75, 41.65], [-8.68, -4.75, 40.68], [-7.35, -7.08, 39.76], [-6.01, -4.75, 38.83], [-8.67, -4.75, 37.89], [-7.34, -7.08, 36.98], [-6.0, -4.74, 36.02], [-8.67, -4.75, 35.14], [-7.32, -7.08, 34.25], [-5.99, -4.79, 33.35], [-8.6, -4.81, 32.35], [-7.4, -7.18, 31.62], [-8.69, -9.41, 43.28], [-3.36, -0.1, 42.39], [-6.02, -9.41, 41.65], [-8.68, -9.41, 40.68], [-3.36, -0.1, 39.76], [-6.01, -9.41, 38.83], [-8.67, -9.41, 37.89], [-3.35, -0.1, 36.98], [-6.01, -9.41, 36.08], [-8.67, -9.42, 35.15], [-3.31, -0.1, 34.19], [-6.01, -9.39, 33.32], [-8.71, -9.33, 32.37], [-7.35, -11.6, 31.61]], "relaxed_positions_A": [[-6.99, -9.42, 7.12], [-5.0, -11.11, 7.99], [-5.0, -6.36, 7.93], [-6.99, -1.55, 9.11], [-6.99, -7.59, 9.18], [-4.99, -3.76, 10.09], [-4.99, -10.14, 10.37], [-6.99, -5.22, 11.2], [-6.99, -0.42, 11.44], [-4.99, -2.25, 12.27], [-6.99, -8.07, 13.22], [-4.99, -6.26, 14.0], [-4.99, -11.0, 14.21], [-6.99, -4.33, 15.1], [-6.99, -9.64, 15.38], [-4.99, -2.0, 16.1], [-4.99, -7.3, 16.38], [-6.99, -0.63, 17.27], [-6.99, -5.38, 17.48], [-4.99, -3.57, 18.26], [-6.99, -9.39, 19.22], [-4.99, -11.2, 20.0], [-4.99, -6.45, 20.21], [-6.99, -1.49, 21.1], [-6.99, -7.81, 21.38], [-4.99, -3.82, 22.1], [-4.99, -10.15, 22.38], [-6.99, -5.18, 23.27], [-6.99, -0.44, 23.48], [-4.99, -2.25, 24.26], [-7.05, -8.07, 25.18], [-5.01, -6.01, 25.99], [-4.96, -11.2, 26.31], [-7.09, -4.34, 27.24], [-6.97, -9.61, 27.18], [-2.53, -1.19, 29.49], [-4.95, -7.3, 28.28], [-9.86, -11.22, 30.74], [-6.86, -5.88, 29.32], [-5.14, -3.68, 30.11], [-10.98, -9.42, 7.12], [-8.99, -11.11, 7.99], [-8.99, -6.36, 7.93], [-2.99, -1.55, 9.11], [-3.0, -7.59, 9.18], [-8.99, -3.76, 10.09], [-8.98, -10.14, 10.37], [-3.0, -5.22, 11.2], [-3.0, -0.42, 11.44], [-1.0, -2.25, 12.27], [-2.99, -8.07, 13.22], [-8.98, -6.26, 14.0], [-8.98, -11.0, 14.21], [-2.99, -4.33, 15.1], [-10.98, -9.64, 15.38], [-1.0, -2.0, 16.1], [-8.98, -7.3, 16.38], [-2.99, -0.63, 17.27], [-2.99, -5.38, 17.48], [-8.98, -3.57, 18.26], [-10.98, -9.39, 19.22], [-8.98, -11.2, 20.0], [-8.98, -6.45, 20.21], [-2.99, -1.49, 21.1], [-2.99, -7.81, 21.38], [-8.98, -3.82, 22.1], [-8.98, -10.15, 22.38], [-2.99, -5.18, 23.27], [-2.99, -0.44, 23.48], [-1.0, -2.25, 24.26], [-3.07, -7.97, 25.21], [-9.28, -5.83, 25.99], [-9.04, -11.22, 26.48], [-3.12, -4.36, 27.09], [-11.0, -9.66, 27.21], [-7.6, -1.25, 29.27], [-8.93, -7.38, 28.18], [-6.0, -9.38, 30.86], [-10.12, -7.1, 30.68], [-1.35, -3.61, 30.03], [-0.71, -0.08, 43.26], [-7.35, -2.41, 42.36], [-6.02, -0.08, 41.62], [-0.7, -0.08, 40.66], [-7.35, -2.41, 39.74], [-6.02, -0.08, 38.81], [-0.69, -0.08, 37.87], [-7.35, -2.41, 36.95], [-6.02, -0.08, 36.03], [-0.67, -0.08, 35.1], [-7.32, -2.4, 34.17], [-6.01, -0.1, 33.26], [-0.71, -0.21, 32.11], [-7.3, -2.6, 31.58], [-4.71, -2.41, 43.26], [-3.36, -4.74, 42.36], [-2.03, -2.41, 41.62], [-4.69, -2.41, 40.66], [-3.36, -4.74, 39.74], [-2.03, -2.41, 38.81], [-4.69, -2.41, 37.87], [-3.36, -4.74, 36.95], [-2.01, -2.41, 36.01], [-4.68, -2.39, 35.12], [-3.36, -4.72, 34.19], [-2.0, -2.38, 33.33], [-4.6, -2.37, 32.29], [-3.3, -4.8, 31.62], [-4.71, -7.06, 43.26], [-3.36, -9.39, 42.36], [-10.02, -7.06, 41.62], [-4.69, -7.06, 40.66], [-3.36, -9.39, 39.74], [-10.01, -7.06, 38.81], [-4.69, -7.06, 37.87], [-3.36, -9.39, 36.95], [-10.01, -7.06, 36.05], [-4.67, -7.08, 35.13], [-3.38, -9.4, 34.21], [-10.02, -7.06, 33.4], [-4.73, -6.99, 32.26], [-3.4, -9.34, 31.66], [-8.7, -4.74, 43.26], [-7.35, -7.07, 42.36], [-6.02, -4.74, 41.62], [-8.68, -4.74, 40.66], [-7.35, -7.06, 39.74], [-6.02, -4.74, 38.81], [-8.68, -4.74, 37.87], [-7.35, -7.06, 36.95], [-6.01, -4.72, 36.02], [-8.68, -4.73, 35.14], [-7.32, -7.05, 34.25], [-6.0, -4.76, 33.37], [-8.63, -4.79, 32.36], [-7.41, -7.13, 31.63], [-8.7, -9.39, 43.26], [-3.36, -0.08, 42.36], [-6.02, -9.39, 41.62], [-8.68, -9.39, 40.66], [-3.36, -0.08, 39.74], [-6.02, -9.39, 38.81], [-8.68, -9.39, 37.87], [-3.36, -0.08, 36.95], [-6.01, -9.39, 36.07], [-8.67, -9.39, 35.13], [-3.31, -0.08, 34.21], [-6.03, -9.38, 33.34], [-8.7, -9.3, 32.34], [-7.37, -11.58, 31.62]], "largest_force_eV_per_A": 0.033}, "notes_on_the_results": {"warnings": ["The joined cell has rearranged, moving an atom of Se in Sb₂Se₃ by 3.4 Å, and another search could end elsewhere.", "The crystals have begun to react or mix, and the values include that. These atoms have lost at least half of their shortest bonds to their own crystal, and are bonded to the other: 2 Sb of Sb₂Se₃ (from Se to Ru), 2 Se of Sb₂Se₃ (from Sb to Ru) and 1 Se of Sb₂Se₃ (from Sb to Hf)."]}, "run_times": ["structure search with the learned potential PET-MAD and D3 (150 atoms): 560 s on 16 vCPUs (AMD EPYC).", "r²SCAN+rVV10 potentials and edges of a bulk crystal in our DFT code (20 atoms): 27 s on 16 vCPUs (AMD EPYC).", "HSE06 band edges of a bulk crystal in our DFT code (20 atoms): 43 s on 16 vCPUs (AMD EPYC).", "r²SCAN+rVV10 relaxation of a slab in our DFT code, 5 runs (70 to 150 atoms): 45 to 708 s each on 16 vCPUs (AMD EPYC).", "r²SCAN+rVV10 single point of a slab in our DFT code, 2 runs (150 atoms): 411 to 508 s each on 60 vCPUs (AMD EPYC).", "r²SCAN+rVV10 single point of a slab in our DFT code, 3 runs (70 to 80 atoms): 63 to 420 s each on 16 vCPUs (AMD EPYC)."]}